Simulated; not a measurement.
{"reaction": "Ru(chd)(CO)2 + SiH3OH → RuH(OSiH3)(chd)(CO)2", "site": "SiH3OH stands for a lone silanol, in its smallest model. The surface is silica.", "fragment": "Ru(chd)(CO)2 is a fragment of the precursor Ru(chd)(CO)3, and the cost of making it is left out.", "what": "Oxidative addition. It breaks H–O, and makes Ru–H and Ru–O.", "abbreviations": {"chd": "1,3-cyclohexadiene, C6H8"}, "about": "In area-selective deposition, unwanted growth often starts at a few sites or flaws of the surface that should stay bare. This is one first reaction at such a site, of a precursor, a fragment of one, an inhibitor, a co-reactant or a by-product. The second reactant is a small molecule that stands for one site of a surface, and its other groups only cap the bonds that would go on into the solid. It's free in the gas, so it lacks the solid's stiffness, crowding and neighbouring sites, and a cap that bends round and binds can set a value or a trend. Each molecule is taken as a monomer, though some dimerise, as many of Al's do. The entropies and rates are those of two free molecules, so they don't give a chance of sticking to a surface. The reaction was listed by rule, so the same pair may react faster in another way, and its molecules may never have been made. A complex may be held by a cap, and needn't be the lowest. Formulas show which atoms were joined at the start, and no multiple bonds.", "method": {"program": "PySCF 2.15.1, in Gaussian basis sets with density fitting. Elements beyond Kr have scalar-relativistic core potentials, and lighter ones no relativity.", "search": "The learned potential OrbMol-v2 searched each molecule's shapes, conformers and spins. It sought the path from random guesses with the bonds half made, and by drawing the free molecules together, and followed each saddle down on both sides. Isomers of one complex are taken to interconvert freely.", "structures": "The lowest few forms of each molecule and the lowest path's saddles were relaxed in ωB97X-D3(BJ), in def2-TZVP with def2-SVP on C and H. So were that path's intermediates, and the reactants' complex and the deepest one where the potential binds them by over 34 kJ/mol, in one whole spin. That functional also gave the harmonic vibrations (by finite differences), the dipoles, the Mayer bond orders and the Hirshfeld charges, whose free atoms are spherical, spin-restricted Hartree–Fock ones.", "energies": "Single points on those structures in def2-TZVPD, with no counterpoise correction. ωB97M-V is the main method, and each molecule has the spin that is lowest in it. Open shells are unrestricted, and so is a singlet saddle, pair's complex or molecule with a partly filled d shell, where ωB97X-D3(BJ) finds that lower. Those states were tested for stability only in that functional, from which the others start. The d⁰ molecules of Cr, Ru and Os were tested too, unless a doubt says otherwise, but are taken as open shells only where all four functionals prefer that by 8 kJ/mol or more, since exact exchange favours it. Other singlet molecules are restricted and untested. r²SCAN has no exact exchange, and usually puts barriers too low. Spin–orbit coupling is left out, but for the levels of free O, OH and halogen atoms, which are from separate first-order PBE0 runs in our DFT code.", "thermal_terms": "Ideal gases at 1 bar, of rigid rotors with unscaled harmonic vibrations, each in one conformer. The entropy of modes under about 100 cm⁻¹ is damped by Grimme's formula. All the methods share these terms.", "rates": "Transition-state theory from the free reactants over each saddle, with Eckart's tunnelling. That is in series with their meeting, as hard spheres 5 Å across, and with the products' parting, by detailed balance with such a meeting (or for a single product, with its falling apart at kT/h). They're forward rates, in the limit of high pressure, with any complex in a steady state. An error of 10 kJ/mol changes one eightfold at 300 °C. The shared entropies' error can be tenfold too, and isn't in the spread."}, "known_errors": ["Against measurements on small molecules, ωB97M-V missed three of our five marks. Its reaction enthalpies are off by 7 kJ/mol on average (8%) in 27 cases with no transition metal, which passed, and by 20 (24%) in 14 with one, which missed. Its 16 rates of abstraction are off threefold on average, which passed. Its 12 other rates are off twentyfold, and their changes between like cases by 106%, which missed. The worst are its only two of transition metals: Ti(NMe2)4 with NH3 is ten million times too slow, for no known reason, and Fe(CO)4 with H2, which changes spin, 20,000 times too fast. Its 20 activation energies are off by 7 kJ/mol (42%), which missed. In that order CCSD(T), which lacks that Ti case, is off by 6%, 16%, elevenfold, eightfold and 21%. Four more cases have no calculated rate. Nearly all the rates are of silanes and germanes, and none is of Mo, W, Ru, Rh or Ir, nor of an exchange between centres, a silylation, an addition to an oxo or a transfer of O.", "In 47 random cases with a rate, most of them small, a separate search from other random starts gave one over ten times higher in 1 (2%), by 300,000 times, and over ten times lower in 2.", "DFT refines only the potential's lowest saddle for a stage, unless that fails. ", "No site's model was checked against a measurement on a surface. So a small difference between two sites may be chance."], "molecules": {"Ru(chd)(CO)2": {"spin": "singlet", "charges_e": ["Ru +0.30"], "dipole_D": 2.56, "symmetry_number": 1}, "SiH3OH": {"spin": "singlet", "reacting_bonds": ["H–O 0.96 Å, order 0.94"], "dipole_D": 1.35, "symmetry_number": 1}, "RuH(OSiH3)(chd)(CO)2": {"spin": "singlet", "reacting_bonds": ["Ru–H 1.59 Å, order 0.79", "Ru–O 2.13 Å, order 0.59"], "charges_e": ["Ru +0.37"], "dipole_D": 5.15, "symmetry_number": 1}}, "the_parted_bond_in_the_product": "H–O 3.66 Å, order 0.02", "reaction_enthalpy_at_298_K_kJ_mol": {"ωB97M-V": -20.5, "PW6B95-D3(BJ)": -8.1, "PBE0-D3(BJ)": -3.4, "r²SCAN-D4": -19.2, "range": "17.1 kJ/mol, 134% of their mean size", "signs": "agree"}, "of_which_zero_point_kJ_mol": 1.1, "reaction_entropy_at_298_K_J_mol_K": -180.1, "ωB97M-V_reaction_free_energy_at_1_bar_kJ_mol": {"100 °C": 47.2, "200 °C": 65.7, "300 °C": 84.1, "400 °C": 102.4}, "paths": [{"whole_spin": "singlet", "tries": 288, "path": "The lowest found. A lower one may exist.", "stages": [{"saddle_between": "the reactants' complex and the product, by descents on the potential, whose saddle is like this one", "imaginary_mode_cm-1": "1148i", "enthalpy_over_the_free_reactants_at_298_K_kJ_mol": {"ωB97M-V": 71.7, "PW6B95-D3(BJ)": 83.9, "PBE0-D3(BJ)": 79.1, "r²SCAN-D4": 65.8, "range": "18.1 kJ/mol, 24% of their mean size", "signs": "agree"}, "of_which_zero_point_kJ_mol": -5.4, "entropy_at_298_K_J_mol_K": -180.0, "parting": ["H–O 1.50 Å, order 0.21"], "forming": ["Ru–H 1.60 Å, order 0.61", "Ru–O 2.16 Å, order 0.46"], "charge_on_the_first_reactants_atoms_e": 0.31, "structure_Å": "Ru 0.00 0.00 0.00; C 0.74 0.29 1.97; H 1.17 -0.55 2.53; C -0.68 0.53 1.98; H -1.37 -0.14 2.49; C -1.11 1.57 1.10; H -2.19 1.62 0.91; C -0.34 2.88 1.03; H -0.64 3.42 0.12; H -0.63 3.52 1.88; C 1.18 2.62 1.03; H 1.66 3.11 1.90; H 1.65 3.06 0.14; C 1.48 1.13 1.08; H 2.54 0.87 0.95; C 1.26 -1.30 -0.58; O 2.10 -2.03 -0.86; C 0.14 1.16 -1.62; O 0.25 1.85 -2.51; O -1.84 -0.99 -0.53; H -0.75 -1.35 0.43; Si -1.84 -1.71 -1.99; H -0.80 -2.76 -2.10; H -3.17 -2.33 -2.25; H -1.57 -0.72 -3.08"}], "lowest_complexes_found": [{"what": "the reactants' complex", "enthalpy_over_the_free_reactants_at_298_K_kJ_mol": {"ωB97M-V": -117.6, "PW6B95-D3(BJ)": -103.2, "PBE0-D3(BJ)": -116.2, "r²SCAN-D4": -111.2, "range": "14.4 kJ/mol, 13% of their mean size", "signs": "agree"}, "entropy_at_298_K_J_mol_K": -181.1, "parting": ["H–O 0.96 Å, order 0.93"], "forming": ["Ru–H 3.65 Å, order 0.00", "Ru–O 3.37 Å, order 0.00"], "other_bonds_between_the_two": ["Ru–Si 2.41 Å, order 0.71", "Ru–H 1.64 Å, order 0.58"], "charge_on_the_first_reactants_atoms_e": 0.15}]}], "rates": {"°C": [100, 200, 300, 400], "log10_rate_constant_cm3_per_molecule_and_s": {"ωB97M-V": [-25.5, -23.4, -22.0, -21.0], "PW6B95-D3(BJ)": [-27.2, -24.8, -23.1, -21.9], "PBE0-D3(BJ)": [-26.5, -24.2, -22.7, -21.5], "r²SCAN-D4": [-24.7, -22.8, -21.5, -20.5], "range": [2.5, 2.0, 1.6, 1.4]}, "ωB97M-V_log10_chance_per_collision": [-16.0, -14.0, -12.6, -11.6], "ωB97M-V_limited_at_300_°C_by": "a saddle", "ωB97M-V_tunnelling_factor_at_the_highest_saddle": [2.6, 1.8, 1.5, 1.3]}, "doubts": ["Some of these results are doubtful; see the notes after them."], "notes_on_the_results": {"doubts": ["The product's values are for its lowest isomer, whose new ligands are 159° apart. The path may end in a higher isomer that has them side by side, and no way between the two was sought."]}, "run_times": ["search over shapes, conformers and spins, with the learned potential OrbMol-v2, 2 runs (6 to 19 atoms): 14 to 74 s each on 4 vCPUs (AMD EPYC).", "ωB97X-D3(BJ) relaxations and vibrations, and single points in four functionals, in PySCF (19 atoms): 1,998 s on 8 vCPUs (AMD EPYC).", "ωB97X-D3(BJ) relaxations and vibrations, and single points in four functionals, in PySCF (6 atoms): 55 s on 4 vCPUs (AMD EPYC).", "search over shapes, conformers and spins, with the learned potential OrbMol-v2 (25 atoms): 264 s on 16 vCPUs (AMD EPYC).", "ωB97X-D3(BJ) relaxations and vibrations, and single points in four functionals, in PySCF (25 atoms): 4,155 s on 16 vCPUs (AMD EPYC).", "search for a reaction's path, with the learned potential OrbMol-v2, 3 runs (25 atoms): 910 to 1,435 s each on 16 vCPUs (AMD EPYC).", "ωB97X-D3(BJ) saddle search and vibrations, and single points in four functionals, in PySCF (25 atoms): 1,957 s on 16 vCPUs (AMD EPYC).", "ωB97X-D3(BJ) relaxation of a complex, its vibrations, and single points in four functionals, in PySCF (25 atoms): 3,601 s on 16 vCPUs (Intel Xeon)."]}